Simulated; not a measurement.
{"material": "R-3m RbDyO₂(0001) on Pbam PbZrO₃(011)", "family": "junctions of semiconductors and insulators", "design": {"substrate": "PbZrO3", "film": "RbDyO2", "fit": 1}, "method": "Our DFT code. r²SCAN+rVV10 with PAW at 480 eV and a dipole correction, on two stoichiometric slabs that meet at one interface, in vacuum. A metal's slab is about 12 Å thick, and another's about 18 to 22 Å, or less in the densest crystals. The learned potential PET-MAD, with D3, thins the strained film, relaxes each slab's far face, and searches the placings of a few stored endings. It moves a magnetic metal, and some other magnets, only as a whole, and those thin as a usual metal does. For up to three pairs of endings, DFT then relaxes up to 6 Å on each side of the interface, with the rest of the film rigid, and the same atoms of each slab alone. The values are those of the pair with the highest work of separation less the cost of its two cuts, which is the potential's less what the bare slabs gain in DFT. Band edges are the unstrained bulk crystals' in HSE06, plus spin–orbit shifts from r²SCAN in VASP where an element is as heavy as Cu (in a magnet, only with Se, Br, Te or I). They are lined up by the atoms' potentials in each slab's middle, and followed to the interface along any field there. Where a metal's carriers enter r²SCAN's own bands, they are read just behind the relaxed atoms. The crystals were relaxed once beforehand in VASP's r²SCAN+rVV10, and PET-MAD ranked their faces.", "check_against_measurements": {"summary": "The valence offsets were compared with published measurements on 103 pairs, whatever face was measured, and the conduction offsets on 40, many of them derived from measured gaps. They were 0.91 and 0.93 eV off (root mean square). Half of the valence offsets were within 0.38 eV, but 19 missed by over 1 eV, and the worst by 3.9 eV. Sorted afterwards, those with a face that is said to be made neutral by a partly filled plane, or with a warning of a field, did no better than predicting no change, and those with a gap of over 6 eV were about 1.2 eV off. The work and the dipole are unchecked. About a fifth of the library was added after this comparison: most of its magnets, ordered alloys and semimetals, every crystal of over 24 atoms, and those with Pr, Nd or a noble gas.", "properties": {"valence offset": {"bar": "missed, with a mean error in a change of 0.92 eV, against a bar of 0.35 and 1.76 for predicting no change", "least_change_taken_as_resolved": "0.95 eV"}, "conduction offset": {"bar": "missed, with a mean error in a change of 0.70 eV, against a bar of 0.35 and 1.42 for predicting no change", "least_change_taken_as_resolved": "0.95 eV"}}}, "known_limit": "Where our DFT code holds a lanthanide's 4f shell in the core, it uses pslibrary's PAW files with an added f projector. That projector was set by agreement with VASP, so a repeat in VASP isn't wholly independent.", "no_result": "In the learned potential PET-MAD the two crystals' atoms mix at once, so the search found no abrupt interface.", "run_times": ["HSE06 band edges of a bulk crystal in our DFT code (40 atoms): 50 s on 60 vCPUs (AMD EPYC).", "r²SCAN+rVV10 potentials and edges of a bulk crystal in our DFT code, 2 runs (4 to 40 atoms): 6 to 16 s each on 16 vCPUs (AMD EPYC, Intel Xeon).", "HSE06 band edges of a bulk crystal in our DFT code (4 atoms): 16 s on 16 vCPUs (AMD EPYC)."]}